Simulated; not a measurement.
{"material": "Fm-3m Rb₂Se(110) on R3m BaTiO₃(11-20)", "family": "junctions of semiconductors and insulators", "design": {"substrate": "BaTiO3 R3m", "film": "Rb2Se", "fit": 1}, "method": "One abrupt interface between two stoichiometric slabs in vacuum, at 0 K, with the film strained to the substrate. Indices are on the axes of each space group's standard setting. Each crystal was relaxed beforehand in r²SCAN+rVV10 in VASP. The learned potential PET-MAD ranked its faces and endings, and with D3 chose the arrangement, and but for magnetic metals and some other magnets set the film's thinning and inner displacements and each slab's far face, which DFT holds as they are. r²SCAN+rVV10 in our DFT code (PAW, 480 eV, dipole correction) relaxed up to 6 Å on each side of the interface, and the same atoms of each slab alone, for up to three pairs of endings. The values are those of the pair with the highest work of separation less the cost of its two cuts, which is the potential's less what the bare slabs gain in DFT. Band edges are those of the unstrained bulk crystals in HSE06, plus any spin–orbit shift from r²SCAN in VASP, lined up by the atoms' potentials in each slab's middle, and followed to the interface along any field there.", "check_against_measurements": {"summary": "The valence offsets were compared with published measurements on 103 pairs, whatever face was measured, and the conduction offsets on 40, many of them derived from measured gaps. They were 0.91 and 0.93 eV off (root mean square). Half of the valence offsets were within 0.38 eV, but 19 missed by over 1 eV, and the worst by 3.9 eV. Sorted afterwards, those with a face that is said to be made neutral by a partly filled plane, or with a warning of a field, did no better than predicting no change, and those with a gap of over 6 eV were about 1.2 eV off. The work and the dipole are unchecked. About a fifth of the library was added after this comparison: most of its magnets, ordered alloys and semimetals, every crystal of over 24 atoms, and those with Pr, Nd or a noble gas.", "properties": {"valence offset": {"bar": "missed, with a mean error in a change of 0.92 eV, against a bar of 0.35 and 1.76 for predicting no change", "least_change_taken_as_resolved": "0.95 eV"}, "conduction offset": {"bar": "missed, with a mean error in a change of 0.70 eV, against a bar of 0.35 and 1.42 for predicting no change", "least_change_taken_as_resolved": "0.95 eV"}}}, "known_limit": "Our DFT code often warns that a k-mesh, which is shifted off Γ, lacks the crystal's symmetry. For 107 bulk crystals with that warning, the HSE06 gaps were within 0.1 eV of VASP's. Its effect on the slabs is untested.", "warnings": ["Nothing tests how far the two crystals would react in time, or whether this interface could be grown. Other faces, endings or oxygen contents can give very different values."], "caution": "Some of these results are doubtful; see the notes after them.", "substrate": {"formula": "BaTiO3", "space_group": "R3m", "lattice_lengths_A": [5.654, 5.654, 6.944], "face": "(11-20)", "cells_in_the_ending": 1, "outer_planes_before_relaxing": "O, BaTiO at 1.4 Å, O₂ at 2.8 Å (the cut goes through a plane of O₂, and leaves it partly filled, with O)", "on_the_relaxed_bare_face": "each element's outermost atom lies at a depth of 0.0 Å for O, 1.0 Å for Ba and 1.2 Å for Ti", "hse06_gap_eV": 3.67, "r2scan_rvv10_gap_without_spin_orbit_coupling_eV": 2.6, "spin_orbit_coupling_included": true, "bare_ionisation_energy_eV": 7.02, "bare_electron_affinity_eV": 3.35}, "film": {"formula": "Rb2Se", "space_group": "Fm-3m", "lattice_lengths_A": [7.993, 7.993, 7.993], "face": "(110)", "cells_in_the_ending": 1, "outer_planes_before_relaxing": "Rb₂Se, Rb₂Se at 2.8 Å", "on_the_relaxed_bare_face": "each element's outermost atom lies at a depth of 0.0 Å for Rb and 0.2 Å for Se", "note": "The lattice lengths are the unstrained crystal's, and the bare levels the strained film's.", "hse06_gap_eV": 2.63, "r2scan_rvv10_gap_without_spin_orbit_coupling_eV": 2.12, "spin_orbit_coupling_included": true, "bare_ionisation_energy_eV": 4.07, "bare_electron_affinity_eV": 1.44}, "fit": "1 cell of Rb₂Se(110) on 2 of BaTiO₃(11-20), with [1-10] along [1-102], in 45.3 Å² and 91 atoms; the film is strained by +0.3% and +0.0% in the plane and −0.1% along its normal", "values": {"valence_offset_eV": 1.86, "conduction_offset_eV": 0.83, "work_of_separation_J_per_m2": 0.79, "shortest_distance_across_A": 2.78, "interface_dipole_eV": -1.08, "alignment": "staggered (type II), with the lower conduction edge in BaTiO₃ and the higher valence edge in Rb₂Se"}, "standard_errors": {}, "definitions": {"valence_offset_eV": "The film's valence edge less the substrate's.", "conduction_offset_eV": "The film's conduction edge less the substrate's.", "work_of_separation_J_per_m2": "The energy to part the interface into two relaxed slabs, with the film still strained.", "shortest_distance_across_A": "The shortest distance between an atom of the substrate and one of the film.", "interface_dipole_eV": "How far joining raises the film's levels against the substrate's, from where a common vacuum level puts them."}, "search": ["the learned potential PET-MAD, with D3's dispersion, relaxed 32 placings, and has a work of separation of 0.85 J/m² for this one", "BaTiO₃ ends, before relaxing and in one cell of its face, in O, BaTiO at 1.4 Å, O₂ at 2.8 Å (the cut goes through a plane of O₂, and leaves it partly filled, with O)", "Rb₂Se ends, before relaxing and in one cell of its face, in Rb₂Se, Rb₂Se at 2.8 Å"], "other_endings": [], "bonding": "shortest distance across 2.78 Å (Rb–O, the film's atom first); contacts within 1.17 times their covalent radii and 0.7 Å of both atoms' shortest: Rb–O 13.2 per nm² at 2.78–3.29 Å, Se–Ba 4.4 per nm² at 3.52–3.54 Å", "structure": {"cell_A": [[0.015, 5.664, 0.0], [-8.003, 0.0, 0.0], [0.0, 0.0, 51.2]], "symbols": "O Ba Ti O O O Ba Ti O O O Ba Ti O O O Ba Ti O O O Ba Ti O O O Ba Ti O O O Ba Ti O O O Ba Ti O O O Ba Ti O O O Ba Ti O O O Ba Ti O O O Ba Ti O O O Ba Ti O O O Ba Ti O O Rb Rb Se Rb Rb Se Rb Rb Se Rb Rb Se Rb Rb Se Rb Rb Se Rb Rb Se", "substrate_atoms": 70, "positions_from_the_learned_potential_A": [[-2.03, 4.23, 6.54], [-0.0, 5.64, 7.57], [-2.0, 3.03, 7.79], [-0.04, 2.67, 7.71], [-2.03, 4.16, 9.2], [-2.04, 1.24, 9.05], [0.0, 2.82, 10.57], [-1.94, 0.08, 10.51], [-0.06, 5.61, 10.51], [-2.04, 1.34, 11.93], [-2.03, 4.17, 11.97], [0.01, 5.66, 13.36], [-1.95, 2.89, 13.36], [-0.06, 2.77, 13.36], [-2.03, 4.17, 14.76], [-2.04, 1.34, 14.79], [0.0, 2.83, 16.19], [-1.96, 0.05, 16.19], [-0.05, 5.6, 16.19], [-2.04, 1.34, 17.58], [-2.03, 4.17, 17.62], [0.01, 5.66, 19.01], [-1.95, 2.89, 19.01], [-0.06, 2.77, 19.01], [-2.04, 4.16, 20.4], [-2.04, 1.33, 20.49], [-0.0, 2.81, 21.82], [-1.95, 0.04, 21.86], [-0.06, 5.59, 21.87], [-2.05, 1.21, 23.32], [-2.02, 4.1, 23.21], [-0.05, 5.66, 24.78], [-1.97, 2.93, 24.63], [-0.01, 2.66, 24.69], [-2.04, 4.11, 25.87], [-6.03, 4.23, 6.54], [-4.01, 5.64, 7.57], [-6.0, 3.03, 7.79], [-4.04, 2.67, 7.71], [-6.03, 4.16, 9.2], [-6.05, 1.24, 9.05], [-4.0, 2.82, 10.57], [-5.95, 0.08, 10.51], [-4.06, 5.61, 10.51], [-6.04, 1.34, 11.93], [-6.03, 4.17, 11.97], [-3.99, 5.66, 13.36], [-5.96, 2.89, 13.36], [-4.06, 2.77, 13.36], [-6.03, 4.17, 14.76], [-6.04, 1.34, 14.79], [-4.0, 2.83, 16.19], [-5.96, 0.05, 16.19], [-4.05, 5.6, 16.19], [-6.04, 1.34, 17.58], [-6.03, 4.17, 17.62], [-3.99, 5.66, 19.01], [-5.96, 2.89, 19.01], [-4.06, 2.77, 19.01], [-6.04, 4.16, 20.4], [-6.04, 1.34, 20.49], [-3.99, 2.81, 21.82], [-5.95, 0.08, 21.87], [-4.06, 5.59, 21.87], [-6.05, 1.25, 23.33], [-6.04, 4.16, 23.19], [-3.95, 5.66, 24.79], [-5.99, 3.02, 24.58], [-4.1, 2.66, 24.69], [-6.04, 4.18, 25.93], [-0.16, 3.66, 44.65], [-3.93, 3.67, 44.66], [-2.05, 0.83, 44.45], [-4.07, 0.82, 41.75], [-0.02, 0.83, 41.76], [-6.04, 3.66, 41.91], [-0.03, 3.65, 38.98], [-4.03, 3.65, 38.98], [-2.04, 0.82, 38.98], [-4.04, 0.82, 36.16], [-0.04, 0.82, 36.16], [-6.03, 3.65, 36.16], [-0.03, 3.65, 33.34], [-4.03, 3.65, 33.34], [-2.04, 0.82, 33.34], [-4.04, 0.83, 30.47], [-0.03, 0.84, 30.47], [-6.03, 3.67, 30.62], [-0.07, 3.67, 27.79], [-3.99, 3.65, 27.79], [-2.03, 1.01, 27.61]], "relaxed_positions_A": [[-2.03, 4.23, 6.54], [-0.0, 5.64, 7.57], [-2.0, 3.03, 7.79], [-0.04, 2.67, 7.71], [-2.03, 4.16, 9.2], [-2.04, 1.24, 9.05], [0.0, 2.82, 10.57], [-1.94, 0.08, 10.51], [-0.06, 5.61, 10.51], [-2.04, 1.34, 11.93], [-2.03, 4.17, 11.97], [0.01, 5.66, 13.36], [-1.95, 2.89, 13.36], [-0.06, 2.77, 13.36], [-2.03, 4.17, 14.76], [-2.04, 1.34, 14.79], [0.0, 2.83, 16.19], [-1.96, 0.05, 16.19], [-0.05, 5.6, 16.19], [-2.04, 1.34, 17.58], [-2.03, 4.17, 17.62], [0.01, 5.66, 19.01], [-1.95, 2.89, 19.01], [-0.06, 2.77, 19.01], [-2.04, 4.16, 20.39], [-2.04, 1.33, 20.48], [-0.01, 2.81, 21.82], [-1.95, 0.04, 21.86], [-0.06, 5.59, 21.86], [-2.05, 1.21, 23.31], [-2.02, 4.11, 23.2], [-0.06, 5.66, 24.78], [-1.98, 2.93, 24.63], [-0.0, 2.67, 24.67], [-2.04, 4.12, 25.86], [-6.03, 4.23, 6.54], [-4.01, 5.64, 7.57], [-6.0, 3.03, 7.79], [-4.04, 2.67, 7.71], [-6.03, 4.16, 9.2], [-6.05, 1.24, 9.05], [-4.0, 2.82, 10.57], [-5.95, 0.08, 10.51], [-4.06, 5.61, 10.51], [-6.04, 1.34, 11.93], [-6.03, 4.17, 11.97], [-3.99, 5.66, 13.36], [-5.96, 2.89, 13.36], [-4.06, 2.77, 13.36], [-6.03, 4.17, 14.76], [-6.04, 1.34, 14.79], [-4.0, 2.83, 16.19], [-5.96, 0.05, 16.19], [-4.05, 5.6, 16.19], [-6.04, 1.34, 17.58], [-6.03, 4.17, 17.62], [-3.99, 5.66, 19.01], [-5.96, 2.89, 19.01], [-4.06, 2.77, 19.01], [-6.04, 4.16, 20.39], [-6.04, 1.34, 20.48], [-3.99, 2.81, 21.82], [-5.95, 0.08, 21.87], [-4.06, 5.59, 21.86], [-6.05, 1.25, 23.33], [-6.04, 4.17, 23.18], [-3.95, 5.66, 24.78], [-6.0, 3.03, 24.57], [-4.1, 2.67, 24.67], [-6.04, 4.2, 25.91], [-0.16, 3.68, 44.64], [-3.92, 3.69, 44.66], [-2.05, 0.85, 44.44], [-4.06, 0.84, 41.74], [-0.01, 0.85, 41.75], [-6.04, 3.68, 41.9], [-0.03, 3.67, 38.97], [-4.03, 3.67, 38.97], [-2.04, 0.84, 38.97], [-4.04, 0.84, 36.15], [-0.03, 0.84, 36.15], [-6.03, 3.67, 36.15], [-0.03, 3.67, 33.33], [-4.03, 3.67, 33.33], [-2.04, 0.84, 33.33], [-4.03, 0.85, 30.48], [-0.03, 0.86, 30.48], [-6.03, 3.68, 30.57], [-0.07, 3.69, 27.79], [-3.99, 3.68, 27.78], [-2.03, 1.05, 27.53]], "largest_force_eV_per_A": 0.036}, "notes_on_the_results": {"warnings": ["BaTiO₃'s bare levels, and so the dipole, are those of its partly filled plane, and may be far from a real surface's. So may the line-up, where the crystals hardly bond."]}, "run_times": ["structure search with the learned potential PET-MAD and D3 (91 atoms): 261 s on 16 vCPUs (AMD EPYC).", "r²SCAN+rVV10 potentials and edges of a bulk crystal in our DFT code, 2 runs (3 to 5 atoms): 5 to 8 s each on 16 vCPUs (AMD EPYC, Intel Xeon).", "HSE06 band edges of a bulk crystal in our DFT code, 2 runs (3 to 5 atoms): 5 to 6 s each on 16 vCPUs (AMD EPYC).", "r²SCAN+rVV10 relaxation of a slab in our DFT code, 3 runs (21 to 91 atoms): 33 to 431 s each on 16 vCPUs (Intel Xeon).", "r²SCAN+rVV10 single point of a slab in our DFT code, 3 runs (21 to 91 atoms): 26 to 121 s each on 16 vCPUs (Intel Xeon)."]}